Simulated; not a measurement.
{"formula": "La2Pt9Ga16", "space_group": "Immm", "property": "plasma frequency and Fermi velocity", "method": {"name": "r²SCAN", "program": "The DFT code and BoltzTraP2 26.3.1", "known_error": "In our tests on 28 metals, its plasma frequencies missed the measured ones by 13% in the median and were mostly too high, most of all in the magnets Fe and FeSn, at 1.7 and 2.6 times the measured."}, "notes": ["BoltzTraP2 interpolated the bands from 1472 irreducible k-points. The sums over the Fermi surface are at 300 K, without spin–orbit coupling. The plasma frequency is Drude's, unscreened. All electrons are taken to have one mean free path λ, which isn't calculated. Correlations that make electrons heavier are left out."], "structure": {"cell": {"a": 4.116, "b": 12.464, "c": 18.193}, "sites": [["La", "4i", 0, 0, 0.2237], ["Pt", "2a", 0, 0, 0], ["Pt", "4h", 0, 0.2294, 0.5], ["Pt", "4j", 0.5, 0, 0.3679], ["Pt", "8l", 0, 0.3123, 0.3434], ["Ga", "4g", 0, 0.3954, 0], ["Ga", "4j", 0.5, 0, 0.0863], ["Ga", "8l", 0, 0.1165, 0.3874], ["Ga", "8l", 0, 0.1723, 0.0748], ["Ga", "8l", 0, 0.3097, 0.2055]], "relaxed_in": "r²SCAN", "starting_structure": "a guess, made by putting other elements into another crystal's structure, and relaxing or resizing it with learned potentials"}, "values": {"plasma_frequency_eV": 4.24, "rms_fermi_velocity_1e5_m_per_s": 6.21, "resistivity_times_mean_free_path_1e-16_ohm_m2": 18.3, "lowest_plasma_frequency_eV": 2.35, "highest_plasma_frequency_eV": 6.11, "resistivity_times_mean_free_path_along_best_axis_1e-16_ohm_m2": 9.6, "resistivity_times_mean_free_path_along_worst_axis_1e-16_ohm_m2": 49.5}, "ground_state": {"method": "r²SCAN", "program": "dft", "energy_above_hull_meV_per_atom": 10, "magnetic_order": "none"}, "notes_on_the_results": {"notes": ["The plasma frequency is 6.11 eV along a, 3.34 along b and 2.35 along c, with a root mean square of 4.24. On their own k-mesh, these sums have 0.31 states per eV and atom at the Fermi level.", "The resistivity times λ is 9.60 × 10⁻¹⁶ Ω m² along a, 25.1 along b and 49.5 along c, with a harmonic mean of 18.3."]}, "run_times": {"this_property": ["r²SCAN single point with band energies, 11 runs (27 atoms, 144 k-points): from 36 s (bands at 44 k-points) to 5.0 min (bands at 491 k-points) on 16 vCPUs, summing to 26 min.", "BoltzTraP2, band interpolation and Boltzmann transport, 5 runs (27 atoms, 13 bands): from 6 s (44 irreducible k-points) to 24 s (1,472 irreducible k-points) on 4 vCPUs (AMD EPYC), summing to 57 s.", "Together these used 7.0 vCPU-hours."]}}